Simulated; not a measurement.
{"material": "I4/mcm Co₂B(101) on P2₁3 RuSi(110)", "family": "metals on semiconductors and insulators", "design": {"substrate": "RuSi", "film": "Co2B", "fit": 1}, "method": "One abrupt interface between two stoichiometric slabs in vacuum, at 0 K, with the film strained to the substrate. Indices are on the axes of each space group's standard setting. Each crystal was relaxed beforehand in r²SCAN+rVV10 in VASP. The learned potential PET-MAD ranked its faces and endings, and with D3 chose the arrangement, and but for magnetic metals and some other magnets set the film's thinning and inner displacements and each slab's far face, which DFT holds as they are. r²SCAN+rVV10 in our DFT code (PAW, 480 eV, dipole correction) relaxed up to 6 Å on each side of the interface, and the same atoms of each slab alone, for up to three pairs of endings. The values are those of the pair with the highest work of separation less the cost of its two cuts, which is the potential's less what the bare slabs gain in DFT. Band edges are those of the unstrained bulk crystals in HSE06, plus any spin–orbit shift from r²SCAN in VASP, lined up by the atoms' potentials in each slab's middle, and followed to the interface along any field there.", "check_against_measurements": {"summary": "The barriers were compared with published measurements on 249 pairs, whatever face was measured and with a pair's two barriers related by its measured gap, and were 0.45 eV off for electrons and 0.53 for holes (root mean square), with the largest misses on wide gaps. Their differences between two substrates under one metal beat predicting none, though for electrons only narrowly without the gaps of over 5 eV, but those between two metals on one substrate didn't: they were 0.44 eV off against 0.38, though 70% of those measured at 0.2 eV or more had the right sign. The works were compared with those of 62 pairs, mostly from liquid drops on ceramics or glass and then raised by 28% (the median by which the solid metals' calculated surface energies exceed their liquids' measured surface tensions), and were 0.76 J/m² too high on average, most of all on nitrides, SiC and diamond, and their differences were worse than predicting none (1.04 against 0.54 J/m²). The dipole is unchecked. Where two metals' barriers were calculated to differ by 0.65 eV or more, the measured difference was typically a third of that, so a ranking of metals is the calculation's, and may not hold in real contacts. The 25 electron barriers that were calculated at 0.6 eV or less, with 1.5 eV or more for holes, were 0.5 eV too low on average. About a fifth of the library was added after this comparison: most of its magnets, ordered alloys and semimetals, every crystal of over 24 atoms, and those with Pr, Nd or a noble gas. Eleven electron barriers with those metals, seven of them Cr's, were then 0.77 eV off, or 0.43 without Cr on BN, which was 2.2 eV too low. Three more were stopped unfinished.", "properties": {"electron barrier": {"bar": "missed, with an error in a change of substrate of 0.63 eV, against a bar of 0.40 and 1.31 for predicting no change", "least_change_taken_as_resolved": "0.65 eV"}, "hole barrier": {"bar": "missed, with an error in a change of substrate of 0.80 eV, against a bar of 0.40 and 1.71 for predicting no change", "least_change_taken_as_resolved": "0.8 eV"}}, "failed": {"a barrier's change between two metals on one substrate": "an error of 0.44 eV, against a bar of 0.40 and 0.38 for predicting no change", "work of separation": "an error in a change of 1.04 J/m², against a bar of 0.45 and 0.54 for predicting no change"}}, "known_limit": "Against measurements of liquid metals on crystals with a gap, this method's works of separation did worse than predicting no change. They are those of ideal, clean faces, and can be many times the measured ones, above all on diamond, SiC and nitrides.", "warnings": ["Nothing tests how far the two crystals would react in time, or whether this interface could be grown. Other faces, endings or oxygen contents can give very different values."], "caution": "Some of these results are doubtful; see the notes after them.", "substrate": {"formula": "RuSi", "space_group": "P2_13", "lattice_lengths_A": [4.701, 4.701, 4.701], "face": "(110)", "cells_in_the_ending": 1, "outer_planes_before_relaxing": "Si, RuSi at 0.6 Å, Ru₂ at 1.4 Å, RuSi at 2.2 Å", "on_the_relaxed_bare_face": "each element's outermost atom lies at a depth of 0.0 Å for Si and 0.5 Å for Ru", "hse06_gap_eV": 0.7, "r2scan_rvv10_gap_without_spin_orbit_coupling_eV": 0.3, "spin_orbit_coupling_included": true, "bare_ionisation_energy_eV": 5.49, "bare_electron_affinity_eV": 4.8}, "film": {"formula": "Co2B", "space_group": "I4/mcm", "lattice_lengths_A": [4.914, 4.914, 4.244], "face": "(101)", "cells_in_the_ending": 1, "outer_planes_before_relaxing": "CoB, Co at 0.5 Å, CoB at 1.7 Å, Co at 2.1 Å", "on_the_relaxed_bare_face": "each element's outermost atom lies at a depth of 0.0 Å for Co and 0.3 Å for B", "note": "The lattice lengths are the unstrained crystal's, and the bare levels the strained film's.", "bare_work_function_eV": 4.61}, "fit": "2 cells of Co₂B(101) on 1 of RuSi(110), with [010] along [001], in 31.3 Å² and 98 atoms; the film is strained by +2.4% and −4.3% in the plane and +1.1% along its normal", "values": {"electron_barrier_eV": 0.45, "hole_barrier_eV": 0.25, "work_of_separation_J_per_m2": 4.56, "shortest_distance_across_A": 2.15, "interface_dipole_eV": -0.64}, "standard_errors": {"electron_barrier_eV": 0.2, "hole_barrier_eV": 0.2, "interface_dipole_eV": 0.2}, "definitions": {"electron_barrier_eV": "The substrate's conduction edge less the Fermi level.", "hole_barrier_eV": "The Fermi level less the substrate's valence edge.", "work_of_separation_J_per_m2": "The energy to part the interface into two relaxed slabs, with the film still strained.", "shortest_distance_across_A": "The shortest distance between an atom of the substrate and one of the film.", "interface_dipole_eV": "How far joining raises the film's levels against the substrate's, from where a common vacuum level puts them.", "standard_errors": "Rough allowances for tied endings, a field in a slab, charge in r²SCAN's bands or a semimetal's gap on the k-mesh. They aren't statistical, and leave out the method's own error."}, "search": ["the learned potential PET-MAD, with D3's dispersion, relaxed 32 placings, and has a work of separation of 4.52 J/m² for this one", "RuSi ends, before relaxing and in one cell of its face, in Si, RuSi at 0.6 Å, Ru₂ at 1.4 Å, RuSi at 2.2 Å", "Co₂B ends, before relaxing and in one cell of its face, in CoB, Co at 0.5 Å, CoB at 1.7 Å, Co at 2.1 Å", "the potential has no spin, and was given Ni in place of Co", "in the search, ferromagnetic Co₂B kept its bulk's structure throughout"], "other_endings": [], "bonding": "shortest distance across 2.15 Å (B–Ru, the film's atom first); contacts within 1.17 times their covalent radii and 0.7 Å of both atoms' shortest: B–Ru 3.2 per nm² at 2.15 Å, B–Si 6.4 per nm² at 2.17–2.18 Å, Co–Si 22.4 per nm² at 2.31–2.60 Å, Co–Ru 16.0 per nm² at 2.54–2.72 Å", "structure": {"cell_A": [[4.701, 0.0, 0.0], [0.0, 6.648, 0.0], [0.0, 0.0, 48.0]], "symbols": "Si Ru Si Ru Ru Ru Si Si Si Ru Si Ru Ru Ru Si Si Si Ru Si Ru Ru Ru Si Si Si Ru Si Ru Ru Ru Si Si Si Ru Si Ru Ru Ru Si Si Si Ru Si Ru Ru Ru Si Si Si Ru Si Ru Ru Ru Si Si Co B Co Co B Co Co B Co Co B Co Co B Co Co B Co Co B Co Co B Co Co B Co Co B Co Co B Co Co B Co Co B Co Co B Co", "substrate_atoms": 56, "positions_from_the_learned_potential_A": [[2.84, 3.23, 7.06], [0.52, 2.63, 7.58], [1.89, 0.64, 7.73], [4.22, 0.1, 8.33], [1.9, 5.0, 8.45], [2.92, 2.42, 9.27], [4.32, 4.45, 8.99], [0.44, 1.73, 9.8], [2.79, 6.61, 10.24], [0.54, 5.86, 10.84], [1.96, 3.95, 10.84], [4.15, 3.34, 11.65], [1.8, 1.66, 11.73], [2.92, 5.78, 12.5], [4.29, 1.08, 12.5], [0.41, 4.99, 13.08], [2.76, 3.32, 13.58], [0.56, 2.53, 14.16], [1.94, 0.58, 14.16], [4.14, 0.0, 14.96], [1.79, 4.99, 15.02], [2.92, 2.46, 15.82], [4.29, 4.4, 15.82], [0.41, 1.66, 16.41], [2.76, 0.0, 16.9], [0.56, 5.85, 17.48], [1.94, 3.91, 17.48], [4.14, 3.32, 18.28], [1.79, 1.66, 18.35], [2.92, 5.78, 19.15], [4.29, 1.08, 19.15], [0.41, 4.99, 19.73], [2.76, 3.32, 20.23], [0.56, 2.53, 20.81], [1.94, 0.58, 20.81], [4.14, 0.0, 21.61], [1.79, 4.99, 21.67], [2.92, 2.46, 22.47], [4.29, 4.4, 22.47], [0.41, 1.66, 23.06], [2.76, 0.0, 23.55], [0.56, 5.85, 24.13], [1.94, 3.91, 24.13], [4.15, 3.33, 24.91], [1.79, 1.65, 24.99], [2.9, 5.78, 25.79], [4.28, 1.05, 25.8], [0.42, 5.02, 26.4], [2.72, 3.33, 26.77], [0.54, 2.52, 27.4], [1.92, 0.5, 27.54], [4.21, 6.61, 28.21], [1.82, 4.88, 28.32], [2.83, 2.33, 28.99], [4.22, 4.31, 29.0], [0.5, 1.8, 29.65], [1.4, 1.76, 40.94], [4.54, 0.41, 40.68], [3.75, 2.38, 40.41], [2.98, 0.34, 39.32], [4.54, 5.64, 39.05], [0.63, 0.96, 38.79], [3.75, 2.24, 37.7], [4.54, 4.22, 37.43], [3.75, 6.19, 37.17], [0.63, 0.82, 36.07], [4.54, 2.8, 35.81], [2.98, 1.44, 35.54], [3.75, 6.05, 34.45], [4.54, 1.38, 34.19], [3.75, 3.35, 33.92], [2.98, 1.31, 32.83], [4.54, 6.6, 32.56], [0.63, 1.93, 32.3], [3.75, 3.21, 31.2], [4.54, 5.18, 30.94], [3.75, 0.51, 30.68], [3.75, 5.08, 40.94], [2.19, 3.73, 40.68], [1.4, 5.7, 40.41], [0.63, 3.66, 39.32], [2.19, 2.31, 39.05], [2.98, 4.28, 38.79], [1.4, 5.57, 37.7], [2.19, 0.89, 37.43], [1.4, 2.86, 37.17], [2.98, 4.15, 36.07], [2.19, 6.12, 35.81], [0.63, 4.77, 35.54], [1.4, 2.73, 34.45], [2.19, 4.7, 34.19], [1.4, 0.02, 33.92], [0.63, 4.63, 32.83], [2.19, 3.28, 32.56], [2.98, 5.25, 32.3], [1.4, 6.54, 31.2], [2.19, 1.86, 30.94], [1.4, 3.83, 30.68]], "relaxed_positions_A": [[2.84, 3.23, 7.06], [0.52, 2.63, 7.58], [1.89, 0.64, 7.73], [4.22, 0.1, 8.33], [1.9, 5.0, 8.45], [2.92, 2.42, 9.27], [4.32, 4.45, 8.99], [0.44, 1.73, 9.8], [2.79, 6.61, 10.24], [0.54, 5.86, 10.84], [1.96, 3.95, 10.84], [4.15, 3.34, 11.65], [1.8, 1.66, 11.73], [2.92, 5.78, 12.5], [4.29, 1.08, 12.5], [0.41, 4.99, 13.08], [2.76, 3.32, 13.58], [0.56, 2.53, 14.16], [1.94, 0.58, 14.16], [4.14, 0.0, 14.96], [1.79, 4.99, 15.02], [2.92, 2.46, 15.82], [4.29, 4.4, 15.82], [0.41, 1.66, 16.41], [2.76, 0.0, 16.9], [0.56, 5.85, 17.48], [1.94, 3.91, 17.48], [4.14, 3.32, 18.28], [1.79, 1.66, 18.35], [2.92, 5.78, 19.15], [4.29, 1.08, 19.15], [0.41, 4.99, 19.73], [2.76, 3.32, 20.23], [0.56, 2.53, 20.81], [1.94, 0.58, 20.81], [4.14, 0.0, 21.61], [1.79, 4.99, 21.67], [2.92, 2.46, 22.47], [4.29, 4.4, 22.47], [0.41, 1.66, 23.06], [2.76, 0.0, 23.55], [0.56, 5.85, 24.13], [1.94, 3.91, 24.13], [4.15, 3.33, 24.91], [1.79, 1.65, 24.98], [2.91, 5.77, 25.78], [4.3, 1.05, 25.8], [0.43, 5.01, 26.4], [2.74, 3.33, 26.79], [0.56, 2.52, 27.4], [1.93, 0.51, 27.54], [4.22, 6.64, 28.22], [1.82, 4.9, 28.33], [2.85, 2.37, 29.01], [4.24, 4.37, 29.07], [0.49, 1.85, 29.7], [1.38, 1.76, 40.94], [4.52, 0.41, 40.67], [3.73, 2.38, 40.41], [2.97, 0.34, 39.31], [4.52, 5.64, 39.05], [0.62, 0.96, 38.79], [3.73, 2.24, 37.69], [4.52, 4.22, 37.43], [3.73, 6.19, 37.16], [0.62, 0.82, 36.07], [4.52, 2.8, 35.8], [2.97, 1.44, 35.54], [3.74, 6.07, 34.45], [4.53, 1.38, 34.19], [3.73, 3.32, 33.92], [2.96, 1.3, 32.82], [4.53, 6.55, 32.52], [0.61, 1.87, 32.29], [3.77, 3.26, 31.22], [4.53, 5.18, 31.08], [3.7, 0.38, 30.67], [3.73, 5.08, 40.94], [2.17, 3.73, 40.67], [1.38, 5.71, 40.41], [0.62, 3.66, 39.31], [2.17, 2.31, 39.05], [2.97, 4.28, 38.79], [1.38, 5.57, 37.69], [2.17, 0.89, 37.43], [1.38, 2.86, 37.16], [2.97, 4.15, 36.07], [2.17, 6.12, 35.8], [0.62, 4.77, 35.54], [1.38, 2.74, 34.43], [2.19, 4.72, 34.22], [1.37, 0.02, 33.92], [0.63, 4.62, 32.86], [2.17, 3.24, 32.5], [2.94, 5.23, 32.33], [1.38, 6.51, 31.08], [2.21, 1.9, 31.01], [1.38, 3.86, 30.69]], "largest_force_eV_per_A": 0.069}, "notes_on_the_results": {"warnings": ["Alone, the slab of RuSi has states deep in its gap, as a face that isn't fully reconstructed does. Its bare levels, the dipole and the work may therefore be far from a real surface's, and so may the line-up where the crystals hardly bond.", "The Fermi level has reached r²SCAN's own valence band, whose carriers hold it back, so the barriers are less sure. The edges are read just behind the relaxed atoms."]}, "run_times": ["structure search with the learned potential PET-MAD and D3 (98 atoms): 135 s on 16 vCPUs (AMD EPYC).", "r²SCAN+rVV10 potentials and edges of a bulk crystal in our DFT code (8 atoms): 6 s on 16 vCPUs (AMD EPYC).", "HSE06 band edges of a bulk crystal in our DFT code (8 atoms): 9 s on 16 vCPUs (AMD EPYC).", "r²SCAN+rVV10 relaxation of a slab in our DFT code, 3 runs (42 to 98 atoms): 95 to 1,667 s each on 16 vCPUs (AMD EPYC, Intel Xeon).", "r²SCAN+rVV10 single point of a slab in our DFT code (98 atoms): 1,200 s on 60 vCPUs (Intel Xeon).", "r²SCAN+rVV10 single point of a slab in our DFT code, 2 runs (42 to 56 atoms): 191 to 874 s each on 16 vCPUs (Intel Xeon)."]}